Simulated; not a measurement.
{"material": "P2₁/m Nb₂Se₃(10-1) on P-1 HfZrO₄(101) [baddeleyite (-101)]", "family": "metals on semiconductors and insulators", "design": {"substrate": "HfZrO4", "film": "Nb2Se3", "fit": 1}, "method": "One abrupt interface between two stoichiometric slabs in vacuum, at 0 K, with the film strained to the substrate. Indices are on the axes of each space group's standard setting. Each crystal was relaxed beforehand in r²SCAN+rVV10 in VASP. The learned potential PET-MAD ranked its faces and endings, and with D3 chose the arrangement, and but for magnetic metals and some other magnets set the film's thinning and inner displacements and each slab's far face, which DFT holds as they are. r²SCAN+rVV10 in our DFT code (PAW, 480 eV, dipole correction) relaxed up to 6 Å on each side of the interface, and the same atoms of each slab alone, for up to three pairs of endings. The values are those of the pair with the highest work of separation less the cost of its two cuts, which is the potential's less what the bare slabs gain in DFT. Band edges are those of the unstrained bulk crystals in HSE06, plus any spin–orbit shift from r²SCAN in VASP, lined up by the atoms' potentials in each slab's middle, and followed to the interface along any field there.", "check_against_measurements": {"summary": "The barriers were compared with published measurements on 249 pairs, whatever face was measured and with a pair's two barriers related by its measured gap, and were 0.45 eV off for electrons and 0.53 for holes (root mean square), with the largest misses on wide gaps. Their differences between two substrates under one metal beat predicting none, though for electrons only narrowly without the gaps of over 5 eV, but those between two metals on one substrate didn't: they were 0.44 eV off against 0.38, though 70% of those measured at 0.2 eV or more had the right sign. The works were compared with those of 62 pairs, mostly from liquid drops on ceramics or glass and then raised by 28% (the median by which the solid metals' calculated surface energies exceed their liquids' measured surface tensions), and were 0.76 J/m² too high on average, most of all on nitrides, SiC and diamond, and their differences were worse than predicting none (1.04 against 0.54 J/m²). The dipole is unchecked. Where two metals' barriers were calculated to differ by 0.65 eV or more, the measured difference was typically a third of that, so a ranking of metals is the calculation's, and may not hold in real contacts. The 25 electron barriers that were calculated at 0.6 eV or less, with 1.5 eV or more for holes, were 0.5 eV too low on average. About a fifth of the library was added after this comparison: most of its magnets, ordered alloys and semimetals, every crystal of over 24 atoms, and those with Pr, Nd or a noble gas. Eleven electron barriers with those metals, seven of them Cr's, were then 0.77 eV off, or 0.43 without Cr on BN, which was 2.2 eV too low. Three more were stopped unfinished.", "properties": {"electron barrier": {"bar": "missed, with an error in a change of substrate of 0.63 eV, against a bar of 0.40 and 1.31 for predicting no change", "least_change_taken_as_resolved": "0.65 eV"}, "hole barrier": {"bar": "missed, with an error in a change of substrate of 0.80 eV, against a bar of 0.40 and 1.71 for predicting no change", "least_change_taken_as_resolved": "0.8 eV"}}, "failed": {"a barrier's change between two metals on one substrate": "an error of 0.44 eV, against a bar of 0.40 and 0.38 for predicting no change", "work of separation": "an error in a change of 1.04 J/m², against a bar of 0.45 and 0.54 for predicting no change"}}, "known_limit": "Against measurements of liquid metals on crystals with a gap, this method's works of separation did worse than predicting no change. They are those of ideal, clean faces, and can be many times the measured ones, above all on diamond, SiC and nitrides.", "warnings": ["Under this face, HfZrO₄'s ordered cell has planes with unlike shares of Hf and Zr, where a random alloy's are alike. So its bare levels and the values belong to this ordering and ending, and needn't be the alloy's.", "HfZrO₄ is a small ordered cell, which stands for a crystal whose mixed atoms are usually disordered. Its gap and band edges may differ from a random one's by a few tenths of an eV.", "Nothing tests how far the two crystals would react in time, or whether this interface could be grown. Other faces, endings or oxygen contents can give very different values."], "caution": "Some of these results are doubtful; see the notes after them.", "substrate": {"formula": "HfZrO4", "space_group": "P-1", "lattice_lengths_A": [5.118, 5.194, 5.295], "face": "(101)", "cells_in_the_ending": 1, "outer_planes_before_relaxing": "O, HfO at 0.7 Å, HfO at 1.1 Å, O₂ at 1.9 Å (the cut goes through a plane of O₂, and leaves it partly filled, with O)", "on_the_relaxed_bare_face": "each element's outermost atom lies at a depth of 0.0 Å for O, 1.0 Å for Hf and 2.6 Å for Zr", "hse06_gap_eV": 5.37, "r2scan_rvv10_gap_without_spin_orbit_coupling_eV": 4.29, "spin_orbit_coupling_included": true, "bare_ionisation_energy_eV": 7.59, "bare_electron_affinity_eV": 2.23}, "film": {"formula": "Nb2Se3", "space_group": "P2_1/m", "lattice_lengths_A": [6.554, 3.453, 9.237], "face": "(10-1)", "cells_in_the_ending": 1, "outer_planes_before_relaxing": "Se₂, NbSe at 0.6 Å, Nb₂ at 1.8 Å, NbSe at 3.1 Å", "on_the_relaxed_bare_face": "each element's outermost atom lies at a depth of 0.0 Å for Se and 1.0 Å for Nb", "note": "The lattice lengths are the unstrained crystal's, and the bare levels the strained film's.", "bare_work_function_eV": 4.81}, "fit": "2 cells of Nb₂Se₃(10-1) on 2 of HfZrO₄(101), with [010] along [10-1], in 70.0 Å² and 160 atoms; the film is strained by +4.2% and −2.4% in the plane and −0.4% along its normal", "values": {"electron_barrier_eV": 2.13, "hole_barrier_eV": 3.24, "work_of_separation_J_per_m2": 0.63, "shortest_distance_across_A": 2.15, "interface_dipole_eV": 0.45}, "standard_errors": {}, "definitions": {"electron_barrier_eV": "The substrate's conduction edge less the Fermi level.", "hole_barrier_eV": "The Fermi level less the substrate's valence edge.", "work_of_separation_J_per_m2": "The energy to part the interface into two relaxed slabs, with the film still strained.", "shortest_distance_across_A": "The shortest distance between an atom of the substrate and one of the film.", "interface_dipole_eV": "How far joining raises the film's levels against the substrate's, from where a common vacuum level puts them."}, "search": ["the learned potential PET-MAD, with D3's dispersion, relaxed 64 placings of 2 pairs of endings, and has a work of separation of 0.70 J/m² for this one", "HfZrO₄ ends, before relaxing and in one cell of its face, in O, HfO at 0.7 Å, HfO at 1.1 Å, O₂ at 1.9 Å (the cut goes through a plane of O₂, and leaves it partly filled, with O)", "Nb₂Se₃ ends, before relaxing and in one cell of its face, in Se₂, NbSe at 0.6 Å, Nb₂ at 1.8 Å, NbSe at 3.1 Å", "HfZrO₄'s indices are on its ordered cell's axes, and its (101) is the (-101) face of its parent baddeleyite"], "other_endings": ["in the same DFT with HfZrO₄ ending in O, ZrO at 0.7 Å, ZrO at 1.1 Å, O₂ at 1.9 Å (the cut goes through a plane of O₂, and leaves it partly filled, with O), which ranks 0.06 J/m² behind: electron barrier 2.39 eV, hole barrier 2.98 eV, dipole +0.32 eV and work of separation 0.57 J/m², with a bare ionisation energy of 7.47 eV for HfZrO₄ and Nb–O nearest across (its joined cell's furthest atom, of O, moved 0.41 Å)"], "bonding": "shortest distance across 2.15 Å (Nb–O, the film's atom first); contacts within 1.17 times their covalent radii and 0.7 Å of both atoms' shortest: Nb–O 1.4 per nm² at 2.15 Å, Se–Hf 4.3 per nm² at 2.81–2.96 Å", "structure": {"cell_A": [[0.001, 6.738, 0.0], [-10.387, 0.0, 0.0], [0.0, 0.0, 44.8]], "symbols": "O Zr O O Zr O O Hf O O Hf O O Zr O O Zr O O Hf O O Hf O O Zr O O Zr O O Hf O O Hf O O Zr O O Zr O O Hf O O Hf O O Zr O O Zr O O Hf O O Hf O O Zr O O Zr O O Hf O O Hf O O Zr O O Zr O O Hf O O Hf O O Zr O O Zr O O Hf O O Hf O O Zr O O Zr O O Hf O O Hf O O Zr O O Zr O O Hf O O Hf O Se Se Se Nb Nb Nb Nb Se Se Se Se Se Se Nb Nb Nb Nb Se Se Se Se Se Se Nb Nb Nb Nb Se Se Se Se Se Se Nb Nb Nb Nb Se Se Se", "substrate_atoms": 120, "positions_from_the_learned_potential_A": [[-0.35, 0.86, 6.89], [-0.12, 5.8, 7.83], [-1.18, 3.84, 7.81], [-3.9, 4.19, 8.02], [-5.04, 2.32, 8.21], [-4.18, 0.34, 8.87], [-1.63, 6.02, 9.06], [-2.38, 4.04, 9.51], [-1.28, 2.04, 9.72], [-3.78, 2.52, 10.04], [-2.75, 0.57, 10.26], [-3.41, 5.34, 10.78], [-0.83, 4.21, 10.98], [-0.17, 2.32, 11.64], [-1.21, 0.32, 11.79], [-3.87, 0.79, 12.04], [-4.93, 5.52, 12.14], [-4.28, 3.59, 12.82], [-1.69, 2.49, 13.01], [-2.34, 0.53, 13.62], [-1.3, 5.29, 13.77], [-3.8, 5.77, 14.02], [-2.76, 3.79, 14.17], [-3.41, 1.84, 14.78], [-0.83, 0.73, 14.97], [-0.18, 5.52, 15.62], [-1.23, 3.54, 15.76], [-3.88, 4.02, 16.0], [-4.94, 2.03, 16.14], [-4.29, 0.09, 16.78], [-1.7, 5.72, 16.98], [-2.35, 3.77, 17.59], [-1.32, 1.78, 17.74], [-3.81, 2.27, 17.99], [-2.78, 0.28, 18.14], [-3.43, 5.07, 18.75], [-0.84, 3.96, 18.94], [-0.19, 2.02, 19.59], [-1.25, 0.03, 19.73], [-3.9, 0.51, 19.97], [-4.95, 5.27, 20.11], [-4.3, 3.32, 20.75], [-1.72, 2.21, 20.94], [-2.39, 0.27, 21.57], [-1.33, 5.0, 21.71], [-3.82, 5.47, 21.99], [-2.8, 3.46, 22.13], [-3.49, 1.59, 22.72], [-0.94, 0.4, 22.99], [-0.22, 5.24, 23.53], [-1.27, 3.31, 23.71], [-3.87, 3.69, 24.13], [-4.98, 1.73, 24.3], [-4.12, 6.55, 24.66], [-1.47, 5.32, 25.19], [-2.43, 3.38, 25.6], [-1.37, 1.54, 25.56], [-3.76, 1.88, 26.2], [-2.68, 6.72, 26.02], [-3.34, 4.86, 26.89], [-5.54, 0.86, 6.89], [-5.31, 5.8, 7.83], [-6.37, 3.84, 7.81], [-9.09, 4.19, 8.02], [-10.24, 2.32, 8.21], [-9.37, 0.34, 8.87], [-6.83, 6.02, 9.06], [-7.58, 4.04, 9.51], [-6.47, 2.04, 9.72], [-8.98, 2.52, 10.04], [-7.94, 0.57, 10.26], [-8.6, 5.34, 10.78], [-6.02, 4.21, 10.98], [-5.36, 2.32, 11.64], [-6.4, 0.32, 11.79], [-9.06, 0.79, 12.04], [-10.12, 5.52, 12.14], [-9.47, 3.59, 12.82], [-6.88, 2.49, 13.01], [-7.53, 0.53, 13.62], [-6.5, 5.29, 13.77], [-8.99, 5.77, 14.02], [-7.96, 3.79, 14.17], [-8.61, 1.84, 14.78], [-6.02, 0.73, 14.97], [-5.37, 5.52, 15.62], [-6.43, 3.54, 15.76], [-9.08, 4.02, 16.0], [-10.13, 2.03, 16.14], [-9.48, 0.09, 16.78], [-6.9, 5.72, 16.98], [-7.55, 3.77, 17.59], [-6.51, 1.78, 17.74], [-9.0, 2.27, 17.99], [-7.97, 0.28, 18.14], [-8.62, 5.07, 18.75], [-6.03, 3.96, 18.94], [-5.39, 2.02, 19.59], [-6.44, 0.03, 19.73], [-9.09, 0.51, 19.97], [-10.14, 5.27, 20.11], [-9.5, 3.32, 20.75], [-6.91, 2.21, 20.94], [-7.56, 0.28, 21.58], [-6.5, 5.05, 21.72], [-9.02, 5.51, 21.94], [-7.97, 3.53, 22.07], [-8.67, 1.61, 22.67], [-6.1, 0.45, 23.06], [-5.36, 5.25, 23.55], [-6.42, 3.32, 23.68], [-9.06, 3.8, 23.91], [-10.19, 1.78, 24.09], [-9.36, 6.56, 24.55], [-6.62, 5.46, 25.11], [-7.67, 3.51, 25.41], [-6.54, 1.68, 25.71], [-9.02, 2.02, 25.74], [-7.97, 0.08, 25.89], [-8.48, 4.95, 26.57], [-9.41, 1.43, 37.75], [-2.45, 6.48, 37.91], [-5.58, 1.43, 37.39], [-7.47, 6.48, 36.95], [-0.52, 6.49, 36.25], [-3.03, 1.43, 36.06], [-6.43, 1.43, 34.9], [-8.38, 6.48, 34.63], [-1.09, 1.43, 34.43], [-4.35, 6.49, 34.29], [-6.5, 1.42, 32.11], [-9.95, 6.47, 31.79], [-2.6, 1.45, 31.48], [-4.52, 6.51, 31.21], [-7.86, 6.7, 30.43], [-0.14, 1.57, 30.07], [-3.59, 1.52, 29.11], [-5.48, 6.54, 28.79], [-8.63, 1.31, 28.42], [-1.5, 6.54, 28.56], [-9.41, 4.8, 37.75], [-2.45, 3.12, 37.91], [-5.58, 4.8, 37.39], [-7.47, 3.11, 36.95], [-0.52, 3.12, 36.25], [-3.03, 4.8, 36.06], [-6.43, 4.8, 34.9], [-8.38, 3.12, 34.63], [-1.09, 4.8, 34.43], [-4.35, 3.12, 34.29], [-6.55, 4.8, 31.99], [-9.84, 3.11, 31.97], [-2.64, 4.8, 31.46], [-4.54, 3.11, 31.22], [-7.87, 2.83, 30.35], [-0.22, 4.59, 30.11], [-3.56, 4.81, 29.01], [-5.54, 3.14, 28.82], [-8.53, 4.78, 28.91], [-1.48, 3.11, 28.39]], "relaxed_positions_A": [[-0.35, 0.86, 6.89], [-0.12, 5.8, 7.83], [-1.18, 3.84, 7.81], [-3.9, 4.19, 8.02], [-5.04, 2.32, 8.21], [-4.18, 0.34, 8.87], [-1.63, 6.02, 9.06], [-2.38, 4.04, 9.51], [-1.28, 2.04, 9.72], [-3.78, 2.52, 10.04], [-2.75, 0.57, 10.26], [-3.41, 5.34, 10.78], [-0.83, 4.21, 10.98], [-0.17, 2.32, 11.64], [-1.21, 0.32, 11.79], [-3.87, 0.79, 12.04], [-4.93, 5.52, 12.14], [-4.28, 3.59, 12.82], [-1.69, 2.49, 13.01], [-2.34, 0.53, 13.62], [-1.3, 5.29, 13.77], [-3.8, 5.77, 14.02], [-2.76, 3.79, 14.17], [-3.41, 1.84, 14.78], [-0.83, 0.73, 14.97], [-0.18, 5.52, 15.62], [-1.23, 3.54, 15.76], [-3.88, 4.02, 16.0], [-4.94, 2.03, 16.14], [-4.29, 0.09, 16.78], [-1.7, 5.72, 16.98], [-2.35, 3.77, 17.59], [-1.32, 1.78, 17.74], [-3.81, 2.27, 17.99], [-2.78, 0.28, 18.14], [-3.43, 5.07, 18.75], [-0.84, 3.96, 18.94], [-0.19, 2.02, 19.59], [-1.25, 0.03, 19.73], [-3.9, 0.51, 19.97], [-4.95, 5.27, 20.11], [-4.3, 3.32, 20.75], [-1.72, 2.21, 20.94], [-2.39, 0.27, 21.57], [-1.33, 5.0, 21.7], [-3.82, 5.48, 21.98], [-2.8, 3.47, 22.12], [-3.47, 1.58, 22.73], [-0.92, 0.41, 22.97], [-0.22, 5.24, 23.53], [-1.26, 3.31, 23.7], [-3.88, 3.7, 24.09], [-4.98, 1.73, 24.27], [-4.15, 6.52, 24.66], [-1.52, 5.34, 25.14], [-2.44, 3.4, 25.59], [-1.38, 1.53, 25.56], [-3.78, 1.89, 26.1], [-2.7, 6.73, 26.02], [-3.33, 4.84, 26.88], [-5.54, 0.86, 6.89], [-5.31, 5.8, 7.83], [-6.37, 3.84, 7.81], [-9.09, 4.19, 8.02], [-10.24, 2.32, 8.21], [-9.37, 0.34, 8.87], [-6.83, 6.02, 9.06], [-7.58, 4.04, 9.51], [-6.47, 2.04, 9.72], [-8.98, 2.52, 10.04], [-7.94, 0.57, 10.26], [-8.6, 5.34, 10.78], [-6.02, 4.21, 10.98], [-5.36, 2.32, 11.64], [-6.4, 0.32, 11.79], [-9.06, 0.79, 12.04], [-10.12, 5.52, 12.14], [-9.47, 3.59, 12.82], [-6.88, 2.49, 13.01], [-7.53, 0.53, 13.62], [-6.5, 5.29, 13.77], [-8.99, 5.77, 14.02], [-7.96, 3.79, 14.17], [-8.61, 1.84, 14.78], [-6.02, 0.73, 14.97], [-5.37, 5.52, 15.62], [-6.43, 3.54, 15.76], [-9.08, 4.02, 16.0], [-10.13, 2.03, 16.14], [-9.48, 0.09, 16.78], [-6.9, 5.72, 16.98], [-7.55, 3.77, 17.59], [-6.51, 1.78, 17.74], [-9.0, 2.27, 17.99], [-7.97, 0.28, 18.14], [-8.62, 5.07, 18.75], [-6.03, 3.96, 18.94], [-5.39, 2.02, 19.59], [-6.44, 0.03, 19.73], [-9.09, 0.51, 19.97], [-10.14, 5.27, 20.11], [-9.5, 3.32, 20.75], [-6.91, 2.21, 20.94], [-7.56, 0.28, 21.59], [-6.51, 5.04, 21.71], [-9.01, 5.51, 21.94], [-7.97, 3.52, 22.08], [-8.66, 1.6, 22.69], [-6.07, 0.46, 23.0], [-5.36, 5.24, 23.54], [-6.42, 3.31, 23.68], [-9.07, 3.8, 23.93], [-10.2, 1.78, 24.11], [-9.4, 6.55, 24.6], [-6.71, 5.49, 25.01], [-7.66, 3.5, 25.42], [-6.54, 1.66, 25.69], [-9.01, 2.02, 25.75], [-7.97, 0.1, 25.91], [-8.38, 4.95, 26.65], [-9.4, 1.4, 37.8], [-2.44, 6.46, 37.96], [-5.57, 1.4, 37.44], [-7.46, 6.45, 37.0], [-0.51, 6.46, 36.3], [-3.02, 1.4, 36.1], [-6.42, 1.4, 34.95], [-8.37, 6.46, 34.68], [-1.08, 1.4, 34.48], [-4.33, 6.46, 34.34], [-6.51, 1.39, 32.13], [-9.95, 6.45, 31.84], [-2.6, 1.43, 31.54], [-4.53, 6.47, 31.27], [-7.86, 6.64, 30.43], [-0.18, 1.58, 30.1], [-3.56, 1.52, 29.17], [-5.47, 6.52, 28.83], [-8.66, 1.28, 28.46], [-1.5, 6.52, 28.55], [-9.4, 4.77, 37.8], [-2.44, 3.09, 37.96], [-5.57, 4.77, 37.44], [-7.46, 3.08, 37.0], [-0.51, 3.09, 36.3], [-3.02, 4.77, 36.1], [-6.42, 4.77, 34.95], [-8.37, 3.09, 34.68], [-1.08, 4.77, 34.48], [-4.33, 3.09, 34.34], [-6.55, 4.77, 32.03], [-9.83, 3.06, 32.01], [-2.64, 4.76, 31.48], [-4.56, 3.07, 31.27], [-7.9, 2.82, 30.36], [-0.28, 4.53, 30.16], [-3.53, 4.78, 29.02], [-5.54, 3.12, 28.84], [-8.57, 4.75, 28.92], [-1.49, 3.08, 28.37]], "largest_force_eV_per_A": 0.049}, "notes_on_the_results": {"warnings": ["HfZrO₄'s bare levels, and so the dipole, are those of its partly filled plane, and may be far from a real surface's. So may the line-up, where the crystals hardly bond."]}, "run_times": ["structure search with the learned potential PET-MAD and D3 (160 atoms): 386 s on 16 vCPUs (Intel Xeon).", "r²SCAN+rVV10 potentials and edges of a bulk crystal in our DFT code (12 atoms): 6 s on 16 vCPUs (AMD EPYC).", "HSE06 band edges of a bulk crystal in our DFT code (12 atoms): 9 s on 16 vCPUs (AMD EPYC).", "r²SCAN+rVV10 relaxation of a slab in our DFT code, 5 runs (40 to 160 atoms): 165 to 1,653 s each on 16 vCPUs (Intel Xeon).", "r²SCAN+rVV10 single point of a slab in our DFT code, 2 runs (160 atoms): 230 to 394 s each on 60 vCPUs (AMD EPYC, Intel Xeon).", "r²SCAN+rVV10 single point of a slab in our DFT code, 3 runs (40 to 120 atoms): 52 to 439 s each on 16 vCPUs (Intel Xeon)."]}